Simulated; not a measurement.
{"formula": "La2Cr3O12", "space_group": "Fddd", "property": "effective masses", "method": {"name": "r²SCAN without spin–orbit coupling or phonons, as the bare bands' conductivity masses, averaged over each edge's carriers at 300 K", "program": "The DFT code and BoltzTraP2 26.3.1", "known_error": "We have no test on bands as narrow as its holes', whose masses depend strongly on the functional, and whose real carriers often hop as small polarons, while in our tests the electrons' masses of 12 semiconductors were 8% off HSE06's."}, "notes": ["A carrier's mass is the harmonic mean over directions.", "The distance to the next band is the least at one k-point, among the states within 0.1 eV of the edge.", "The remaining notes are on the crystal's structure and ground state.", "In a chromate or an alkali metal's vanadate, the gap in r²SCAN can be too wide, as four were by 15 to 23% in our tests."], "values": {"electron_mass_mₑ": 1.6, "electron_masses_by_direction_mₑ": {"along b": 1.5, "along a": 1.6, "along c": 1.8}, "electron_density_of_states_mass_mₑ": 1.5, "effective_density_of_conduction_states_at_300_K_per_cm3": 4.8e+19, "conduction_bottom_at": "Γ", "distance_to_the_next_conduction_band_eV": 0.0, "hole_mass_mₑ": 8.4, "hole_masses_by_direction_mₑ": {"along b": 4.3, "along a": 10, "along c": 34}, "hole_density_of_states_mass_mₑ": 13, "effective_density_of_valence_states_at_300_K_per_cm3": 1.2e+21, "valence_top_at": "Γ", "distance_to_the_next_valence_band_eV": 0.0}, "structure": {"origin_choice": 2, "cell": {"a": 6.494, "b": 10.489, "c": 31.517}, "sites": [["La", "16g", 0.125, 0.125, 0.2961], ["Cr", "8a", 0.125, 0.125, 0.125], ["Cr", "16g", 0.125, 0.125, 0.4613], ["O", "32h", 0.019, 0.2847, 0.3448], ["O", "32h", 0.0243, 0.2881, 0.6823], ["O", "32h", 0.0398, 0.2881, 0.0101]], "relaxed_in": "r²SCAN", "starting_structure": "a guess, made by putting other elements into another crystal's structure, and relaxing or resizing it with learned potentials"}, "ground_state": {"method": "r²SCAN", "program": "dft", "energy_above_hull_meV_per_atom": 0, "magnetic_order": "none"}, "run_times": {"this_property": ["r²SCAN single point with band energies, 6 runs (34 atoms, 15 k-points): from 10 s (bands at 16 k-points) to 1.9 min (bands at 320 k-points) on 16 vCPUs (AMD EPYC), summing to 5.1 min.", "BoltzTraP2, band interpolation and Boltzmann transport (34 atoms, 15 bands, 249 irreducible k-points): 11 s on 4 vCPUs (AMD EPYC).", "Together these used 83 vCPU-minutes."]}}